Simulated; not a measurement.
{"series": "Ni clusters on W(110)", "what_changes": "the number of atoms", "about": "These values are gathered from the members' own records, and the series may have further members that aren't given here. A pair of members is compared in the methods that have both. The methods disagree on it if two put it in opposite orders, each by more than any stated margin, and it's otherwise too close to tell if one is within that margin. Signs are counted likewise. A percentage is null where the mean size is within the margin. Agreement between methods doesn't show that they're right.", "quantities": [{"quantity": "binding of the last atom, against a lone adatom, in eV", "methods_and_checks": ["Slab DFT in our DFT code, on the lowest flat and heaped clusters that a search with learned potentials and DFT found. Each semilocal method relaxed those, and any hybrid's or VASP's values are single points. A positive binding is a gain. One that breaks or much stretches a bond of the slab counts as reacted, and is used only where no other was found, or where most clusters react. A cluster is heaped if an atom sits on top of others, or stands over 1.2 Å above one and clearly further from the slab, so an upright one counts. Any other is called flat, and can be tilted, puckered or even three-dimensional. Either may be a saddle. This method missed our own marks against measurements. In r²SCAN+rVV10, dimers' binding on metals had a median error of 47% (0.09 eV; always guessing the measured median gives 34%), too strong in 6 of 14, with the right sign in 10 of 11 changes over 0.1 eV. Lone atoms' binding, nearly all on metals, had a median error of 26% (0.53 eV; always guessing the measured median gives 15%), too strong in 21 of 26, with the right sign in 48 of 62 changes over 0.1 eV. Whether the flat cluster of six is the lower gave the observed wetting in 50 of 59 pairs, and wrongly said 'wets' in 9 and 'does not wet' in 0, while guessing that metals alone are wetted gets 50. No nitride, silica or passivated face was among these. The search can miss a form's lowest cluster, and the slab, its mesh or a sheet's cell can be too small. A search of twice the effort from another seed, on 25 random pairs whose surface mostly stays intact, ended over 0.1 eV lower for 8 of 129 structures and as much higher for 1 (by at most 1.2 eV, or 11% of that one's binding against free atoms). It found 6 forms that the first hadn't, and missed 3. With a denser mesh (and a metal one layer thicker) or a wider sheet, the binding per atom of 12 clusters of four against free atoms moved by at most 0.09 eV (2%). Heaped less flat moved by at most 0.11 eV (10% of its mean size), but for one case whose new search missed the lowest heap, by 2.0 eV."], "members": [{"member": "2 atoms", "r²SCAN+rVV10": 0.25, "RPBE": 0.16}, {"member": "3 atoms", "r²SCAN+rVV10": 0.33, "RPBE": 0.23}, {"member": "4 atoms", "r²SCAN+rVV10": 0.33, "RPBE": 0.24}, {"member": "5 atoms", "r²SCAN+rVV10": 0.31, "RPBE": 0.23}, {"member": "6 atoms", "r²SCAN+rVV10": 0.4, "RPBE": 0.16}], "agreement": {"margin": 0.05, "RPBE against r²SCAN+rVV10": {"on_each_member's_sign": {"agree": 5, "disagree": 0}, "on_each_pair's_order": {"agree": 3, "disagree": 3, "too_close_to_tell": 4}, "mean_difference": -0.12, "mean_absolute_difference_as_percent_of_the_mean_size": 37.0, "mean_absolute_difference_in_changes_between_members_as_percent_of_their_mean_size": 103.1}}}, {"quantity": "energy per atom over the bulk metal, in eV", "methods_and_checks": ["Slab DFT in our DFT code, on the lowest flat and heaped clusters that a search with learned potentials and DFT found. Each semilocal method relaxed those, and any hybrid's or VASP's values are single points. A positive binding is a gain. One that breaks or much stretches a bond of the slab counts as reacted, and is used only where no other was found, or where most clusters react. A cluster is heaped if an atom sits on top of others, or stands over 1.2 Å above one and clearly further from the slab, so an upright one counts. Any other is called flat, and can be tilted, puckered or even three-dimensional. Either may be a saddle. This method missed our own marks against measurements. In r²SCAN+rVV10, dimers' binding on metals had a median error of 47% (0.09 eV; always guessing the measured median gives 34%), too strong in 6 of 14, with the right sign in 10 of 11 changes over 0.1 eV. Lone atoms' binding, nearly all on metals, had a median error of 26% (0.53 eV; always guessing the measured median gives 15%), too strong in 21 of 26, with the right sign in 48 of 62 changes over 0.1 eV. Whether the flat cluster of six is the lower gave the observed wetting in 50 of 59 pairs, and wrongly said 'wets' in 9 and 'does not wet' in 0, while guessing that metals alone are wetted gets 50. No nitride, silica or passivated face was among these. The search can miss a form's lowest cluster, and the slab, its mesh or a sheet's cell can be too small. A search of twice the effort from another seed, on 25 random pairs whose surface mostly stays intact, ended over 0.1 eV lower for 8 of 129 structures and as much higher for 1 (by at most 1.2 eV, or 11% of that one's binding against free atoms). It found 6 forms that the first hadn't, and missed 3. With a denser mesh (and a metal one layer thicker) or a wider sheet, the binding per atom of 12 clusters of four against free atoms moved by at most 0.09 eV (2%). Heaped less flat moved by at most 0.11 eV (10% of its mean size), but for one case whose new search missed the lowest heap, by 2.0 eV."], "members": [{"member": "2 atoms", "r²SCAN+rVV10": 0.0, "RPBE": -0.26}, {"member": "3 atoms", "r²SCAN+rVV10": -0.07, "RPBE": -0.31}, {"member": "4 atoms", "r²SCAN+rVV10": -0.1, "RPBE": -0.34}, {"member": "5 atoms", "r²SCAN+rVV10": -0.12, "RPBE": -0.35}, {"member": "6 atoms", "r²SCAN+rVV10": -0.14, "RPBE": -0.35}], "agreement": {"margin": 0.04, "RPBE against r²SCAN+rVV10": {"on_each_member's_sign": {"agree": 4, "disagree": 0, "too_close_to_tell": 1}, "on_each_pair's_order": {"agree": 4, "disagree": 0, "too_close_to_tell": 6}, "mean_difference": -0.236, "mean_absolute_difference_as_percent_of_the_mean_size": 274.4, "mean_absolute_difference_in_changes_between_members_as_percent_of_their_mean_size": 33.3}}}, {"quantity": "heaped less flat, for the whole cluster (positive if flat is lower), in eV", "methods_and_checks": ["Slab DFT in our DFT code, on the lowest flat and heaped clusters that a search with learned potentials and DFT found. Each semilocal method relaxed those, and any hybrid's or VASP's values are single points. A positive binding is a gain. One that breaks or much stretches a bond of the slab counts as reacted, and is used only where no other was found, or where most clusters react. A cluster is heaped if an atom sits on top of others, or stands over 1.2 Å above one and clearly further from the slab, so an upright one counts. Any other is called flat, and can be tilted, puckered or even three-dimensional. Either may be a saddle. This method missed our own marks against measurements. In r²SCAN+rVV10, dimers' binding on metals had a median error of 47% (0.09 eV; always guessing the measured median gives 34%), too strong in 6 of 14, with the right sign in 10 of 11 changes over 0.1 eV. Lone atoms' binding, nearly all on metals, had a median error of 26% (0.53 eV; always guessing the measured median gives 15%), too strong in 21 of 26, with the right sign in 48 of 62 changes over 0.1 eV. Whether the flat cluster of six is the lower gave the observed wetting in 50 of 59 pairs, and wrongly said 'wets' in 9 and 'does not wet' in 0, while guessing that metals alone are wetted gets 50. No nitride, silica or passivated face was among these. The search can miss a form's lowest cluster, and the slab, its mesh or a sheet's cell can be too small. A search of twice the effort from another seed, on 25 random pairs whose surface mostly stays intact, ended over 0.1 eV lower for 8 of 129 structures and as much higher for 1 (by at most 1.2 eV, or 11% of that one's binding against free atoms). It found 6 forms that the first hadn't, and missed 3. With a denser mesh (and a metal one layer thicker) or a wider sheet, the binding per atom of 12 clusters of four against free atoms moved by at most 0.09 eV (2%). Heaped less flat moved by at most 0.11 eV (10% of its mean size), but for one case whose new search missed the lowest heap, by 2.0 eV."], "members": [{"member": "4 atoms", "r²SCAN+rVV10": 1.81, "RPBE": 1.7}, {"member": "5 atoms", "r²SCAN+rVV10": 1.27, "RPBE": 1.3}, {"member": "6 atoms", "r²SCAN+rVV10": 1.39, "RPBE": 1.3}], "agreement": {"margin": 0.05, "RPBE against r²SCAN+rVV10": {"on_each_member's_sign": {"agree": 3, "disagree": 0}, "on_each_pair's_order": {"agree": 2, "disagree": 0, "too_close_to_tell": 1}, "mean_difference": -0.0567, "mean_absolute_difference_as_percent_of_the_mean_size": 5.1, "mean_absolute_difference_in_changes_between_members_as_percent_of_their_mean_size": 25.9}}}]}